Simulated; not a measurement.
{"series": "Crystals of N and Ti", "what_changes": "the composition, and with it the structure", "about": "These values are gathered from the members' own records, and the series may have further members that aren't given here. A pair of members is compared in the methods that have both. The methods disagree on it if two put it in opposite orders, each by more than any stated margin, and it's otherwise too close to tell if one is within that margin. Signs are counted likewise. A percentage is null where the mean size is within the margin. Agreement between methods doesn't show that they're right.", "quantities": [{"quantity": "the static energy of formation from the elements, in eV an atom", "methods_and_checks": ["Plane-wave PAW DFT, with no Hubbard U or spin–orbit coupling. rev-vdW-DF2 made the structures, and the other functionals are single points on those. Each energy had a search for lower electronic states, and is extrapolated to no smearing. optB88-vdW is close kin to rev-vdW-DF2, so their agreement shows little, and RPBE has no dispersion, which leaves layered and molecular crystals strained or unbound. N is counted from the free molecule. This sort of solid hasn't been checked against measurements here."], "members": [{"member": "TiN in Fm-3m (225)", "rev-vdW-DF2": -1.91, "r²SCAN+rVV10": -2.034, "optB88-vdW": -1.932, "RPBE": -1.518}, {"member": "Ti2N in P4_2/mnm (136)", "rev-vdW-DF2": -1.433, "r²SCAN+rVV10": -1.52, "optB88-vdW": -1.436, "RPBE": -1.186}], "agreement": {"margin": 0.01, "all methods": {"on_each_member's_sign": {"agree": 2, "disagree": 0}, "on_each_pair's_order": {"agree": 1, "disagree": 0}}, "r²SCAN+rVV10 against rev-vdW-DF2": {"on_each_member's_sign": {"agree": 2, "disagree": 0}, "on_each_pair's_order": {"agree": 1, "disagree": 0}, "mean_difference": -0.105, "mean_absolute_difference_as_percent_of_the_mean_size": 6.3, "mean_absolute_difference_in_changes_between_members_as_percent_of_their_mean_size": 7.8}, "optB88-vdW against rev-vdW-DF2": {"on_each_member's_sign": {"agree": 2, "disagree": 0}, "on_each_pair's_order": {"agree": 1, "disagree": 0}, "mean_difference": -0.0125, "mean_absolute_difference_as_percent_of_the_mean_size": 0.7, "mean_absolute_difference_in_changes_between_members_as_percent_of_their_mean_size": 4.0}, "RPBE against rev-vdW-DF2": {"on_each_member's_sign": {"agree": 2, "disagree": 0}, "on_each_pair's_order": {"agree": 1, "disagree": 0}, "mean_difference": 0.32, "mean_absolute_difference_as_percent_of_the_mean_size": 19.1, "mean_absolute_difference_in_changes_between_members_as_percent_of_their_mean_size": 30.4}}}]}